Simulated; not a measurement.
{"series": "Thermal ALD from Ru(acac)2(CO)2 and Al(CH3)3", "what_changes": "the film or its face", "about": "These values are gathered from the members' own records, and the series may have further members that aren't given here. A pair of members is compared in the methods that have both. The methods disagree on it if two put it in opposite orders, each by more than any stated margin, and it's otherwise too close to tell if one is within that margin. Signs are counted likewise. A percentage is null where the mean size is within the margin. Agreement between methods doesn't show that they're right.", "quantities": [{"quantity": "the lowest temperature at which one dose of the precursor by itself leaves a C atom a nm² in broken ligands, in K", "methods_and_checks": ["Our own mean-field simulations of thermal ALD on one face of the film, every 25 °C from 50 to 650 °C, with rate constants from plane-wave DFT: rev-vdW-DF2's structures and vibrations, and each functional's single points. Doses are 10 Pa of the precursor for 2 s and 100 Pa of each co-reactant for 10 s. optB88-vdW is close kin to rev-vdW-DF2, and RPBE has no dispersion, which can give a molecule a false barrier to landing. The model has only the film's own surface and buries free carbon only where a quantity says so, so it can miss the decomposition that ends a real window. It assumes that by-products never return, so that an uphill cycle can run, that a dose of Si or B limits itself, and that just one layer of a compound film can react in a cycle, and mixes freely. It also assumes that H and a co-reactant's own species don't crowd the precursor's, though in DFT's layers they do. Many windows rest on that, so a note gives rev-vdW-DF2's value with shared crowding where it differs. Each cycle has its own list of steps, whose choice can change a carbon-bearing precursor's growth hundreds of times, and decide whether there is any. A full layer can jam, since a step's products need their whole size in it, which can give a false lack of growth. Growth can be very sensitive to those sizes: making one residue 7% smaller cut one cycle's a hundredfold, and giving fragments that differ only in H their own sizes, in place of one, moved some onsets by over 200 K, in several functionals alike. Growth counts as the film's where it's near its composition, the precursor doesn't go on depositing with its residues, and no one foreign solid stays favoured, with over one atom a nm² of its foreign elements on the face, through all the doses (in unlimited growth, the precursor's) of the last cycle, or of most of the last ones where they swing. One usually is after some dose, so a real film may be impure. Growth doesn't count as self-limited where a longer dose of the precursor, or of a co-reactant with Al or Zn, was found to raise the deposit steeply, to several layers. All four functionals put every checked deposition from a halide, a carbonyl or RuO4 too far uphill, by about half of its enthalpy's mean size, so a lack of growth, or etching, may be false even where they agree. This model missed our pass mark against published processes (70% of each outcome right, and temperatures within 50 K, better than guessing their median and 75% in order). So did an earlier version, whose cases guided its changes. It ran at its own doses, on flat faces, and is fitted to no case, but wasn't built blind to any. Growth counted, self-limited or not, at any temperature that the paper tried, unless one foreign solid stayed favoured. The figures are rev-vdW-DF2's. Its new cases are too few for a pass. Of 6 processes that grew the metal, it grew it in 3, but all of those are just old cases with one more dose. In 6 that grew an oxide or a nitride, it grew no metal, but nothing else either. For 7 precursors, its temperatures of decomposition were a mean 219 K from the published ones (42% of the absolute temperature; +162 K with its sign), or 120 K (23%; +40 K) if their carbon can become graphite, against 85 K for guessing their median. Many of the published ones are only upper bounds, and one is disputed. On the old cases, which are no test of the changes, it grew the metal in 19 of the 24 that did (RPBE in 4, and rev-vdW-DF2 in 2 if every adsorbate crowds every other), and wrongly in 3 of the 11 that didn't. It was off by 78 K (16%; +58 K) in 18 lowest reported temperatures of growth, against 47 K for guessing, and by 267 K (50%; +255 K) in 8 of decomposition, or 126 K (24%; +37 K) with graphite, against 86 K. Temperatures outside 50 to 650 °C count as those ends, and without graphite 9 of the 15 precursors didn't decompose below 650 °C. Most of the processes that grew the metal burn the ligands of Ru, Rh or Ir, and none confirms the model's growth from a chloride, or of a silicide or an aluminide. The model also missed our pass mark on published processes for Co, Cu, Ni, Pt, W and four nitrides, with no silicide or aluminide among them. They were listed beforehand, but the model was then changed after runs on closely related cycles, and a few weren't calculated. In rev-vdW-DF2 it grew the metal in 13 of 15 that did (7 if every adsorbate crowds every other, and 4 in RPBE), though two of those were only a Cu precursor's own decomposition. The count stayed at 13 until more of nitrogen's steps were added, which made it 14, but that came after these results had been seen, so the gain is no test. It grew the metal in just 2 of 12 more that had been set aside as poorer tests. It grew a conducting nitride in 2 of 10 that did, and only from 450 °C. Of 28 that gave an oxide, another nitride or nothing, it wrongly grew the conductor in 11 (4 with that crowding), and nothing in 14. With O₂ or O₃ as the only co-reactant, all 12 processes of Co, Cu, Ni and W really gave oxides, but it gave the metal in 7. It was off by a mean 122 K (23% of the absolute temperature; +89 K with its sign) in 11 lowest reported temperatures of growth, most of all on the nitrides, against 79 K for guessing their median. In 11 temperatures of decomposition, many only bounds and none on Cu or Ni, it was off by 264 K (51%; +264 K), or 135 K (26%; +84 K) with graphite, against 66 K. Those figures count as 650 °C the 2 that didn't grow below that, and the 7 that didn't decompose (1 with graphite)."], "members": [{"member": "Ru(0001)", "note": "None up to 923 K in RPBE. Perhaps lower in rev-vdW-DF2, r²SCAN+rVV10 and optB88-vdW. The precursor's carbon has no sink in the model's main runs, so any that stays shuts the face, and limits the growth by assumption. A lack of deposition by the precursor alone, or a window's upper end, is therefore no sign that it's stable. In the other limit, if its carbon can also become graphite with no barrier, which may be too easy, the precursor alone first goes on depositing at 175 °C in rev-vdW-DF2. Only bare C atoms and chains become graphite, so any other fragments can jam the face, and delay that by over 100 K.", "rev-vdW-DF2": 323.0, "r²SCAN+rVV10": 323.0, "optB88-vdW": 323.0}, {"member": "Ru(10-11)", "note": "Perhaps lower in rev-vdW-DF2, r²SCAN+rVV10, optB88-vdW and RPBE. As the precursor lands, a ligand already lets go of much of its hold on the metal, so its binding includes that, and its first barriers aren't those of the whole molecule. Whether a search finds such a form is partly chance, and can make similar precursors' binding differ by over 2 eV. The precursor's carbon has no sink in the model's main runs, so any that stays shuts the face, and limits the growth by assumption. A lack of deposition by the precursor alone, or a window's upper end, is therefore no sign that it's stable. In the other limit, if its carbon can also become graphite with no barrier, which may be too easy, the precursor alone first goes on depositing at 150 °C in rev-vdW-DF2. Only bare C atoms and chains become graphite, so any other fragments can jam the face, and delay that by over 100 K.", "rev-vdW-DF2": 323.0, "r²SCAN+rVV10": 323.0, "optB88-vdW": 323.0, "RPBE": 323.0}, {"member": "Ru(10-15)", "note": "Perhaps lower in rev-vdW-DF2, r²SCAN+rVV10, optB88-vdW and RPBE. In the model all sites are alike, and each fragment and top has the best place that was found, so on this face every site can act as the step's edge, and the terraces have no paths of their own. The precursor's carbon has no sink in the model's main runs, so any that stays shuts the face, and limits the growth by assumption. A lack of deposition by the precursor alone, or a window's upper end, is therefore no sign that it's stable. In the other limit, if its carbon can also become graphite with no barrier, which may be too easy, the precursor alone first goes on depositing at 250 °C in rev-vdW-DF2. Only bare C atoms and chains become graphite, so any other fragments can jam the face, and delay that by over 100 K.", "rev-vdW-DF2": 323.0, "r²SCAN+rVV10": 323.0, "optB88-vdW": 323.0, "RPBE": 323.0}, {"member": "RuAl(100)", "note": "Perhaps lower in rev-vdW-DF2, r²SCAN+rVV10, optB88-vdW and RPBE. As the precursor lands, a ligand already lets go of much of its hold on the metal, so its binding includes that, and its first barriers aren't those of the whole molecule. Whether a search finds such a form is partly chance, and can make similar precursors' binding differ by over 2 eV. The precursor's carbon has no sink in the model's main runs, so any that stays shuts the face, and limits the growth by assumption. A lack of deposition by the precursor alone, or a window's upper end, is therefore no sign that it's stable. In the other limit, if its carbon can also become graphite with no barrier, which may be too easy, the precursor alone still stops up to 650 °C in rev-vdW-DF2. Other residues, or fragments that don't reach bare C, can still shut the face, so that is no sign of stability either. Near or below the simulated amounts of O*, DFT's layers rebuild the face or react, so their saturation is unsure, and a real face may go on reacting.", "rev-vdW-DF2": 323.0, "r²SCAN+rVV10": 323.0, "optB88-vdW": 323.0, "RPBE": 323.0}, {"member": "RuAl(110)", "note": "None up to 923 K in RPBE. Perhaps lower in rev-vdW-DF2, r²SCAN+rVV10 and optB88-vdW. The precursor's carbon has no sink in the model's main runs, so any that stays shuts the face, and limits the growth by assumption. A lack of deposition by the precursor alone, or a window's upper end, is therefore no sign that it's stable. In the other limit, if its carbon can also become graphite with no barrier, which may be too easy, the precursor alone first goes on depositing at 450 °C in rev-vdW-DF2. Only bare C atoms and chains become graphite, so any other fragments can jam the face, and delay that by over 100 K.", "rev-vdW-DF2": 323.0, "r²SCAN+rVV10": 323.0, "optB88-vdW": 323.0}], "agreement": {"margin": 25.0, "all methods but RPBE": {"on_each_member's_sign": {"agree": 5, "disagree": 0}, "on_each_pair's_order": {"agree": 0, "disagree": 0, "too_close_to_tell": 10}}, "all methods": {"on_each_member's_sign": {"agree": 5, "disagree": 0}, "on_each_pair's_order": {"agree": 0, "disagree": 0, "too_close_to_tell": 10}}, "r²SCAN+rVV10 against rev-vdW-DF2": {"on_each_member's_sign": {"agree": 5, "disagree": 0}, "on_each_pair's_order": {"agree": 0, "disagree": 0, "too_close_to_tell": 10}, "mean_difference": 0.0, "mean_absolute_difference_as_percent_of_the_mean_size": 0.0, "mean_absolute_difference_in_changes_between_members_as_percent_of_their_mean_size": null}, "optB88-vdW against rev-vdW-DF2": {"on_each_member's_sign": {"agree": 5, "disagree": 0}, "on_each_pair's_order": {"agree": 0, "disagree": 0, "too_close_to_tell": 10}, "mean_difference": 0.0, "mean_absolute_difference_as_percent_of_the_mean_size": 0.0, "mean_absolute_difference_in_changes_between_members_as_percent_of_their_mean_size": null}, "RPBE against rev-vdW-DF2": {"on_each_member's_sign": {"agree": 3, "disagree": 0}, "on_each_pair's_order": {"agree": 0, "disagree": 0, "too_close_to_tell": 3}, "mean_difference": 0.0, "mean_absolute_difference_as_percent_of_the_mean_size": 0.0, "mean_absolute_difference_in_changes_between_members_as_percent_of_their_mean_size": null}}}, {"quantity": "the lowest temperature at which the precursor by itself goes on depositing if its carbon can also become graphite with no barrier, in K", "methods_and_checks": ["Our own mean-field simulations of thermal ALD on one face of the film, every 25 °C from 50 to 650 °C, with rate constants from plane-wave DFT: rev-vdW-DF2's structures and vibrations, and each functional's single points. Doses are 10 Pa of the precursor for 2 s and 100 Pa of each co-reactant for 10 s. optB88-vdW is close kin to rev-vdW-DF2, and RPBE has no dispersion, which can give a molecule a false barrier to landing. The model has only the film's own surface and buries free carbon only where a quantity says so, so it can miss the decomposition that ends a real window. It assumes that by-products never return, so that an uphill cycle can run, that a dose of Si or B limits itself, and that just one layer of a compound film can react in a cycle, and mixes freely. It also assumes that H and a co-reactant's own species don't crowd the precursor's, though in DFT's layers they do. Many windows rest on that, so a note gives rev-vdW-DF2's value with shared crowding where it differs. Each cycle has its own list of steps, whose choice can change a carbon-bearing precursor's growth hundreds of times, and decide whether there is any. A full layer can jam, since a step's products need their whole size in it, which can give a false lack of growth. Growth can be very sensitive to those sizes: making one residue 7% smaller cut one cycle's a hundredfold, and giving fragments that differ only in H their own sizes, in place of one, moved some onsets by over 200 K, in several functionals alike. Growth counts as the film's where it's near its composition, the precursor doesn't go on depositing with its residues, and no one foreign solid stays favoured, with over one atom a nm² of its foreign elements on the face, through all the doses (in unlimited growth, the precursor's) of the last cycle, or of most of the last ones where they swing. One usually is after some dose, so a real film may be impure. Growth doesn't count as self-limited where a longer dose of the precursor, or of a co-reactant with Al or Zn, was found to raise the deposit steeply, to several layers. All four functionals put every checked deposition from a halide, a carbonyl or RuO4 too far uphill, by about half of its enthalpy's mean size, so a lack of growth, or etching, may be false even where they agree. This model missed our pass mark against published processes (70% of each outcome right, and temperatures within 50 K, better than guessing their median and 75% in order). So did an earlier version, whose cases guided its changes. It ran at its own doses, on flat faces, and is fitted to no case, but wasn't built blind to any. Growth counted, self-limited or not, at any temperature that the paper tried, unless one foreign solid stayed favoured. The figures are rev-vdW-DF2's. Its new cases are too few for a pass. Of 6 processes that grew the metal, it grew it in 3, but all of those are just old cases with one more dose. In 6 that grew an oxide or a nitride, it grew no metal, but nothing else either. For 7 precursors, its temperatures of decomposition were a mean 219 K from the published ones (42% of the absolute temperature; +162 K with its sign), or 120 K (23%; +40 K) if their carbon can become graphite, against 85 K for guessing their median. Many of the published ones are only upper bounds, and one is disputed. On the old cases, which are no test of the changes, it grew the metal in 19 of the 24 that did (RPBE in 4, and rev-vdW-DF2 in 2 if every adsorbate crowds every other), and wrongly in 3 of the 11 that didn't. It was off by 78 K (16%; +58 K) in 18 lowest reported temperatures of growth, against 47 K for guessing, and by 267 K (50%; +255 K) in 8 of decomposition, or 126 K (24%; +37 K) with graphite, against 86 K. Temperatures outside 50 to 650 °C count as those ends, and without graphite 9 of the 15 precursors didn't decompose below 650 °C. Most of the processes that grew the metal burn the ligands of Ru, Rh or Ir, and none confirms the model's growth from a chloride, or of a silicide or an aluminide. The model also missed our pass mark on published processes for Co, Cu, Ni, Pt, W and four nitrides, with no silicide or aluminide among them. They were listed beforehand, but the model was then changed after runs on closely related cycles, and a few weren't calculated. In rev-vdW-DF2 it grew the metal in 13 of 15 that did (7 if every adsorbate crowds every other, and 4 in RPBE), though two of those were only a Cu precursor's own decomposition. The count stayed at 13 until more of nitrogen's steps were added, which made it 14, but that came after these results had been seen, so the gain is no test. It grew the metal in just 2 of 12 more that had been set aside as poorer tests. It grew a conducting nitride in 2 of 10 that did, and only from 450 °C. Of 28 that gave an oxide, another nitride or nothing, it wrongly grew the conductor in 11 (4 with that crowding), and nothing in 14. With O₂ or O₃ as the only co-reactant, all 12 processes of Co, Cu, Ni and W really gave oxides, but it gave the metal in 7. It was off by a mean 122 K (23% of the absolute temperature; +89 K with its sign) in 11 lowest reported temperatures of growth, most of all on the nitrides, against 79 K for guessing their median. In 11 temperatures of decomposition, many only bounds and none on Cu or Ni, it was off by 264 K (51%; +264 K), or 135 K (26%; +84 K) with graphite, against 66 K. Those figures count as 650 °C the 2 that didn't grow below that, and the 7 that didn't decompose (1 with graphite)."], "members": [{"member": "Ru(0001)", "note": "No temperature can be given in RPBE. The precursor's carbon has no sink in the model's main runs, so any that stays shuts the face, and limits the growth by assumption. A lack of deposition by the precursor alone, or a window's upper end, is therefore no sign that it's stable. In the other limit, if its carbon can also become graphite with no barrier, which may be too easy, the precursor alone first goes on depositing at 175 °C in rev-vdW-DF2. Only bare C atoms and chains become graphite, so any other fragments can jam the face, and delay that by over 100 K.", "rev-vdW-DF2": 448.0, "r²SCAN+rVV10": 473.0, "optB88-vdW": 423.0}, {"member": "Ru(10-11)", "note": "No temperature can be given in RPBE. With shared crowding, 398 K. As the precursor lands, a ligand already lets go of much of its hold on the metal, so its binding includes that, and its first barriers aren't those of the whole molecule. Whether a search finds such a form is partly chance, and can make similar precursors' binding differ by over 2 eV. The precursor's carbon has no sink in the model's main runs, so any that stays shuts the face, and limits the growth by assumption. A lack of deposition by the precursor alone, or a window's upper end, is therefore no sign that it's stable. In the other limit, if its carbon can also become graphite with no barrier, which may be too easy, the precursor alone first goes on depositing at 150 °C in rev-vdW-DF2. Only bare C atoms and chains become graphite, so any other fragments can jam the face, and delay that by over 100 K.", "rev-vdW-DF2": 423.0, "r²SCAN+rVV10": 448.0, "optB88-vdW": 423.0}, {"member": "Ru(10-15)", "note": "No temperature can be given in RPBE. With shared crowding, 548 K. In the model all sites are alike, and each fragment and top has the best place that was found, so on this face every site can act as the step's edge, and the terraces have no paths of their own. The precursor's carbon has no sink in the model's main runs, so any that stays shuts the face, and limits the growth by assumption. A lack of deposition by the precursor alone, or a window's upper end, is therefore no sign that it's stable. In the other limit, if its carbon can also become graphite with no barrier, which may be too easy, the precursor alone first goes on depositing at 250 °C in rev-vdW-DF2. Only bare C atoms and chains become graphite, so any other fragments can jam the face, and delay that by over 100 K.", "rev-vdW-DF2": 523.0, "r²SCAN+rVV10": 548.0, "optB88-vdW": 523.0}, {"member": "RuAl(100)", "note": "No temperature can be given in rev-vdW-DF2, r²SCAN+rVV10 and optB88-vdW. As the precursor lands, a ligand already lets go of much of its hold on the metal, so its binding includes that, and its first barriers aren't those of the whole molecule. Whether a search finds such a form is partly chance, and can make similar precursors' binding differ by over 2 eV. The precursor's carbon has no sink in the model's main runs, so any that stays shuts the face, and limits the growth by assumption. A lack of deposition by the precursor alone, or a window's upper end, is therefore no sign that it's stable. In the other limit, if its carbon can also become graphite with no barrier, which may be too easy, the precursor alone still stops up to 650 °C in rev-vdW-DF2. Other residues, or fragments that don't reach bare C, can still shut the face, so that is no sign of stability either. Near or below the simulated amounts of O*, DFT's layers rebuild the face or react, so their saturation is unsure, and a real face may go on reacting.", "RPBE": 898.0}, {"member": "RuAl(110)", "note": "No temperature can be given in RPBE. With shared crowding, 698 K. The precursor's carbon has no sink in the model's main runs, so any that stays shuts the face, and limits the growth by assumption. A lack of deposition by the precursor alone, or a window's upper end, is therefore no sign that it's stable. In the other limit, if its carbon can also become graphite with no barrier, which may be too easy, the precursor alone first goes on depositing at 450 °C in rev-vdW-DF2. Only bare C atoms and chains become graphite, so any other fragments can jam the face, and delay that by over 100 K.", "rev-vdW-DF2": 723.0, "r²SCAN+rVV10": 773.0, "optB88-vdW": 773.0}], "agreement": {"margin": 25.0, "all methods but RPBE": {"on_each_member's_sign": {"agree": 4, "disagree": 0}, "on_each_pair's_order": {"agree": 5, "disagree": 0, "too_close_to_tell": 1}}, "all methods": {"on_each_member's_sign": {"agree": 4, "disagree": 0}, "on_each_pair's_order": {"agree": 5, "disagree": 0, "too_close_to_tell": 1}}, "r²SCAN+rVV10 against rev-vdW-DF2": {"on_each_member's_sign": {"agree": 4, "disagree": 0}, "on_each_pair's_order": {"agree": 5, "disagree": 0, "too_close_to_tell": 1}, "mean_difference": 31.2, "mean_absolute_difference_as_percent_of_the_mean_size": 5.9, "mean_absolute_difference_in_changes_between_members_as_percent_of_their_mean_size": 7.7}, "optB88-vdW against rev-vdW-DF2": {"on_each_member's_sign": {"agree": 4, "disagree": 0}, "on_each_pair's_order": {"agree": 5, "disagree": 0, "too_close_to_tell": 1}, "mean_difference": 6.25, "mean_absolute_difference_as_percent_of_the_mean_size": 3.5, "mean_absolute_difference_in_changes_between_members_as_percent_of_their_mean_size": 23.1}}}, {"quantity": "the width of the film's window of self-limited growth up to 400 °C, in K (25 for each temperature in it)", "methods_and_checks": ["Our own mean-field simulations of thermal ALD on one face of the film, every 25 °C from 50 to 650 °C, with rate constants from plane-wave DFT: rev-vdW-DF2's structures and vibrations, and each functional's single points. Doses are 10 Pa of the precursor for 2 s and 100 Pa of each co-reactant for 10 s. optB88-vdW is close kin to rev-vdW-DF2, and RPBE has no dispersion, which can give a molecule a false barrier to landing. The model has only the film's own surface and buries free carbon only where a quantity says so, so it can miss the decomposition that ends a real window. It assumes that by-products never return, so that an uphill cycle can run, that a dose of Si or B limits itself, and that just one layer of a compound film can react in a cycle, and mixes freely. It also assumes that H and a co-reactant's own species don't crowd the precursor's, though in DFT's layers they do. Many windows rest on that, so a note gives rev-vdW-DF2's value with shared crowding where it differs. Each cycle has its own list of steps, whose choice can change a carbon-bearing precursor's growth hundreds of times, and decide whether there is any. A full layer can jam, since a step's products need their whole size in it, which can give a false lack of growth. Growth can be very sensitive to those sizes: making one residue 7% smaller cut one cycle's a hundredfold, and giving fragments that differ only in H their own sizes, in place of one, moved some onsets by over 200 K, in several functionals alike. Growth counts as the film's where it's near its composition, the precursor doesn't go on depositing with its residues, and no one foreign solid stays favoured, with over one atom a nm² of its foreign elements on the face, through all the doses (in unlimited growth, the precursor's) of the last cycle, or of most of the last ones where they swing. One usually is after some dose, so a real film may be impure. Growth doesn't count as self-limited where a longer dose of the precursor, or of a co-reactant with Al or Zn, was found to raise the deposit steeply, to several layers. All four functionals put every checked deposition from a halide, a carbonyl or RuO4 too far uphill, by about half of its enthalpy's mean size, so a lack of growth, or etching, may be false even where they agree. This model missed our pass mark against published processes (70% of each outcome right, and temperatures within 50 K, better than guessing their median and 75% in order). So did an earlier version, whose cases guided its changes. It ran at its own doses, on flat faces, and is fitted to no case, but wasn't built blind to any. Growth counted, self-limited or not, at any temperature that the paper tried, unless one foreign solid stayed favoured. The figures are rev-vdW-DF2's. Its new cases are too few for a pass. Of 6 processes that grew the metal, it grew it in 3, but all of those are just old cases with one more dose. In 6 that grew an oxide or a nitride, it grew no metal, but nothing else either. For 7 precursors, its temperatures of decomposition were a mean 219 K from the published ones (42% of the absolute temperature; +162 K with its sign), or 120 K (23%; +40 K) if their carbon can become graphite, against 85 K for guessing their median. Many of the published ones are only upper bounds, and one is disputed. On the old cases, which are no test of the changes, it grew the metal in 19 of the 24 that did (RPBE in 4, and rev-vdW-DF2 in 2 if every adsorbate crowds every other), and wrongly in 3 of the 11 that didn't. It was off by 78 K (16%; +58 K) in 18 lowest reported temperatures of growth, against 47 K for guessing, and by 267 K (50%; +255 K) in 8 of decomposition, or 126 K (24%; +37 K) with graphite, against 86 K. Temperatures outside 50 to 650 °C count as those ends, and without graphite 9 of the 15 precursors didn't decompose below 650 °C. Most of the processes that grew the metal burn the ligands of Ru, Rh or Ir, and none confirms the model's growth from a chloride, or of a silicide or an aluminide. The model also missed our pass mark on published processes for Co, Cu, Ni, Pt, W and four nitrides, with no silicide or aluminide among them. They were listed beforehand, but the model was then changed after runs on closely related cycles, and a few weren't calculated. In rev-vdW-DF2 it grew the metal in 13 of 15 that did (7 if every adsorbate crowds every other, and 4 in RPBE), though two of those were only a Cu precursor's own decomposition. The count stayed at 13 until more of nitrogen's steps were added, which made it 14, but that came after these results had been seen, so the gain is no test. It grew the metal in just 2 of 12 more that had been set aside as poorer tests. It grew a conducting nitride in 2 of 10 that did, and only from 450 °C. Of 28 that gave an oxide, another nitride or nothing, it wrongly grew the conductor in 11 (4 with that crowding), and nothing in 14. With O₂ or O₃ as the only co-reactant, all 12 processes of Co, Cu, Ni and W really gave oxides, but it gave the metal in 7. It was off by a mean 122 K (23% of the absolute temperature; +89 K with its sign) in 11 lowest reported temperatures of growth, most of all on the nitrides, against 79 K for guessing their median. In 11 temperatures of decomposition, many only bounds and none on Cu or Ni, it was off by 264 K (51%; +264 K), or 135 K (26%; +84 K) with graphite, against 66 K. Those figures count as 650 °C the 2 that didn't grow below that, and the 7 that didn't decompose (1 with graphite)."], "members": [{"member": "Ru(0001)", "note": "The precursor's carbon has no sink in the model's main runs, so any that stays shuts the face, and limits the growth by assumption. A lack of deposition by the precursor alone, or a window's upper end, is therefore no sign that it's stable. In the other limit, if its carbon can also become graphite with no barrier, which may be too easy, the precursor alone first goes on depositing at 175 °C in rev-vdW-DF2. Only bare C atoms and chains become graphite, so any other fragments can jam the face, and delay that by over 100 K.", "rev-vdW-DF2": 0.0, "r²SCAN+rVV10": 0.0, "optB88-vdW": 0.0, "RPBE": 0.0}, {"member": "Ru(10-11)", "note": "As the precursor lands, a ligand already lets go of much of its hold on the metal, so its binding includes that, and its first barriers aren't those of the whole molecule. Whether a search finds such a form is partly chance, and can make similar precursors' binding differ by over 2 eV. The precursor's carbon has no sink in the model's main runs, so any that stays shuts the face, and limits the growth by assumption. A lack of deposition by the precursor alone, or a window's upper end, is therefore no sign that it's stable. In the other limit, if its carbon can also become graphite with no barrier, which may be too easy, the precursor alone first goes on depositing at 150 °C in rev-vdW-DF2. Only bare C atoms and chains become graphite, so any other fragments can jam the face, and delay that by over 100 K.", "rev-vdW-DF2": 0.0, "r²SCAN+rVV10": 0.0, "optB88-vdW": 0.0, "RPBE": 0.0}, {"member": "Ru(10-15)", "note": "In the model all sites are alike, and each fragment and top has the best place that was found, so on this face every site can act as the step's edge, and the terraces have no paths of their own. The precursor's carbon has no sink in the model's main runs, so any that stays shuts the face, and limits the growth by assumption. A lack of deposition by the precursor alone, or a window's upper end, is therefore no sign that it's stable. In the other limit, if its carbon can also become graphite with no barrier, which may be too easy, the precursor alone first goes on depositing at 250 °C in rev-vdW-DF2. Only bare C atoms and chains become graphite, so any other fragments can jam the face, and delay that by over 100 K.", "rev-vdW-DF2": 0.0, "r²SCAN+rVV10": 0.0, "optB88-vdW": 0.0, "RPBE": 0.0}, {"member": "RuAl(100)", "note": "As the precursor lands, a ligand already lets go of much of its hold on the metal, so its binding includes that, and its first barriers aren't those of the whole molecule. Whether a search finds such a form is partly chance, and can make similar precursors' binding differ by over 2 eV. The precursor's carbon has no sink in the model's main runs, so any that stays shuts the face, and limits the growth by assumption. A lack of deposition by the precursor alone, or a window's upper end, is therefore no sign that it's stable. In the other limit, if its carbon can also become graphite with no barrier, which may be too easy, the precursor alone still stops up to 650 °C in rev-vdW-DF2. Other residues, or fragments that don't reach bare C, can still shut the face, so that is no sign of stability either. Near or below the simulated amounts of O*, DFT's layers rebuild the face or react, so their saturation is unsure, and a real face may go on reacting.", "rev-vdW-DF2": 0.0, "r²SCAN+rVV10": 0.0, "optB88-vdW": 0.0, "RPBE": 0.0}, {"member": "RuAl(110)", "note": "The precursor's carbon has no sink in the model's main runs, so any that stays shuts the face, and limits the growth by assumption. A lack of deposition by the precursor alone, or a window's upper end, is therefore no sign that it's stable. In the other limit, if its carbon can also become graphite with no barrier, which may be too easy, the precursor alone first goes on depositing at 450 °C in rev-vdW-DF2. Only bare C atoms and chains become graphite, so any other fragments can jam the face, and delay that by over 100 K.", "rev-vdW-DF2": 0.0, "r²SCAN+rVV10": 0.0, "optB88-vdW": 0.0, "RPBE": 0.0}], "agreement": {"margin": 25.0, "all methods but RPBE": {"on_each_member's_sign": {"agree": 0, "disagree": 0, "too_close_to_tell": 5}, "on_each_pair's_order": {"agree": 0, "disagree": 0, "too_close_to_tell": 10}}, "all methods": {"on_each_member's_sign": {"agree": 0, "disagree": 0, "too_close_to_tell": 5}, "on_each_pair's_order": {"agree": 0, "disagree": 0, "too_close_to_tell": 10}}, "r²SCAN+rVV10 against rev-vdW-DF2": {"on_each_member's_sign": {"agree": 0, "disagree": 0, "too_close_to_tell": 5}, "on_each_pair's_order": {"agree": 0, "disagree": 0, "too_close_to_tell": 10}, "mean_difference": 0.0, "mean_absolute_difference_as_percent_of_the_mean_size": null, "mean_absolute_difference_in_changes_between_members_as_percent_of_their_mean_size": null}, "optB88-vdW against rev-vdW-DF2": {"on_each_member's_sign": {"agree": 0, "disagree": 0, "too_close_to_tell": 5}, "on_each_pair's_order": {"agree": 0, "disagree": 0, "too_close_to_tell": 10}, "mean_difference": 0.0, "mean_absolute_difference_as_percent_of_the_mean_size": null, "mean_absolute_difference_in_changes_between_members_as_percent_of_their_mean_size": null}, "RPBE against rev-vdW-DF2": {"on_each_member's_sign": {"agree": 0, "disagree": 0, "too_close_to_tell": 5}, "on_each_pair's_order": {"agree": 0, "disagree": 0, "too_close_to_tell": 10}, "mean_difference": 0.0, "mean_absolute_difference_as_percent_of_the_mean_size": null, "mean_absolute_difference_in_changes_between_members_as_percent_of_their_mean_size": null}}}]}